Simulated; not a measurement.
{"formula": "RaClF", "space_group": "P4/nmm", "property": "effective masses", "method": {"name": "r²SCAN+rVV10 without spin–orbit coupling or phonons, as the bare bands' conductivity masses, averaged over each edge's carriers at 300 K", "program": "The DFT code and BoltzTraP2 26.3.1", "known_error": "In our tests against HSE06 with spin–orbit coupling, r²SCAN's mean masses were 8% off for the electrons of 12 semiconductors and 13% off for the holes of nine, which were mostly too light."}, "notes": ["A carrier's mass is the harmonic mean over directions.", "The distance to the next band is the least at one k-point, among the states within 0.1 eV of the edge.", "Spin–orbit coupling on its heavy atoms can change the masses markedly.", "The remaining notes are on the crystal's structure and ground state.", "Nearly all the compounds of Ra from which the hull is built are copies of like elements' compounds, so a missing competing phase is likelier than usual.", "The gap of a halide in r²SCAN+rVV10 is typically 25 to 35% too narrow, by our tests."], "structure": {"origin_choice": 2, "cell": {"a": 4.515, "c": 7.337}, "sites": [["Ra", "2c", 0.25, 0.25, 0.2057], ["Cl", "2c", 0.25, 0.25, 0.6525], ["F", "2a", 0.75, 0.25, 0]], "relaxed_in": "r²SCAN+rVV10", "starting_structure": "a guess, made by putting other elements into another crystal's structure, with its cell estimated from like compounds, by learned potentials and a fit to DFT's volumes"}, "values": {"electron_mass_mₑ": 0.54, "electron_masses_by_direction_mₑ": {"in the ab plane": 0.45, "along c": 0.92}, "electron_density_of_states_mass_mₑ": 0.57, "effective_density_of_conduction_states_at_300_K_per_cm3": 1.1e+19, "conduction_bottom_at": "Γ", "distance_to_the_next_conduction_band_eV": 0.16, "hole_mass_mₑ": 2.5, "hole_masses_by_direction_mₑ": {"in the ab plane": 3.4, "along c": 1.7}, "hole_density_of_states_mass_mₑ": 2.7, "effective_density_of_valence_states_at_300_K_per_cm3": 1.1e+20, "valence_top_at": "Γ", "distance_to_the_next_valence_band_eV": 0.02}, "ground_state": {"method": "r²SCAN+rVV10", "program": "dft", "energy_above_hull_meV_per_atom": 0, "magnetic_order": "none"}, "run_times": {"this_property": ["r²SCAN+rVV10 single point with band energies, 3 runs (6 atoms, 75 k-points): from 14 s (bands at 4 k-points) to 32 s (bands at 168 k-points) on 4 vCPUs (Intel Xeon), summing to 67 s.", "r²SCAN+rVV10 single point with band energies, 3 runs (6 atoms, 75 k-points): from 7 s (bands at 220 k-points) to 17 s (bands at 320 k-points) on 16 vCPUs, summing to 38 s.", "BoltzTraP2, band interpolation and Boltzmann transport (6 atoms, 6 bands, 418 irreducible k-points): 18 s on 4 vCPUs (Intel Xeon).", "Together these used 16 vCPU-minutes."]}}